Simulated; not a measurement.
{"reaction": "MoCl5 + Si(OCH3)(OSiH3)3 → Mo(CH3O)Cl4 + SiCl(OSiH3)3", "site": "Si(OCH3)(OSiH3)3 stands for a methoxy group. The surface is silica.", "what": "Exchange. It breaks Mo–Cl and Si–O, and makes Mo–O and Si–Cl.", "about": "In area-selective deposition, unwanted growth often starts at a few sites or flaws of the surface that should stay bare. This is one first reaction at such a site, of a precursor, a fragment of one, an inhibitor, a co-reactant or a by-product. The second reactant is a small molecule that stands for one site of a surface, and its other groups only cap the bonds that would go on into the solid. It's free in the gas, so it lacks the solid's stiffness, crowding and neighbouring sites, and a cap that bends round and binds can set a value or a trend. Each molecule is taken as a monomer, though some dimerise, as many of Al's do. The entropies and rates are those of two free molecules, so they don't give a chance of sticking to a surface. The reaction was listed by rule, so the same pair may react faster in another way, and its molecules may never have been made. A complex may be held by a cap, and needn't be the lowest. Formulas show which atoms were joined at the start, and no multiple bonds.", "method": {"program": "PySCF 2.15.1, in Gaussian basis sets with density fitting. Elements beyond Kr have scalar-relativistic core potentials, and lighter ones no relativity.", "search": "The learned potential OrbMol-v2 searched each molecule's shapes, conformers and spins. It sought the path from random guesses with the bonds half made, and by drawing the free molecules together, and followed each saddle down on both sides. Isomers of one complex are taken to interconvert freely.", "structures": "The lowest few forms of each molecule and the lowest path's saddles were relaxed in ωB97X-D3(BJ), in def2-TZVP with def2-SVP on C and H. So were that path's intermediates, and the reactants' complex and the deepest one where the potential binds them by over 34 kJ/mol, in one whole spin. That functional also gave the harmonic vibrations (by finite differences), the dipoles, the Mayer bond orders and the Hirshfeld charges, whose free atoms are spherical, spin-restricted Hartree–Fock ones.", "energies": "Single points on those structures in def2-TZVPD, with no counterpoise correction. ωB97M-V is the main method, and each molecule has the spin that is lowest in it. Open shells are unrestricted, and so is a singlet saddle, pair's complex or molecule with a partly filled d shell, where ωB97X-D3(BJ) finds that lower. Those states were tested for stability only in that functional, from which the others start. The d⁰ molecules of Cr, Ru and Os were tested too, unless a doubt says otherwise, but are taken as open shells only where all four functionals prefer that by 8 kJ/mol or more, since exact exchange favours it. Other singlet molecules are restricted and untested. r²SCAN has no exact exchange, and usually puts barriers too low. Spin–orbit coupling is left out, but for the levels of free O, OH and halogen atoms, which are from separate first-order PBE0 runs in our DFT code.", "CCSD(T)": "On restricted Hartree–Fock orbitals with a frozen core, in def2-TZVPP, plus MP2's change on going to def2-QZVPP. It isn't extrapolated to a complete basis. Transition metals' outer s and p shells, and the d shells of Ga to Br and In to I, are correlated in these valence bases with no counterpoise correction, which overbinds their saddles and complexes (by up to 26 kJ/mol, or 39%, in a few tests in MP2).", "thermal_terms": "Ideal gases at 1 bar, of rigid rotors with unscaled harmonic vibrations, each in one conformer. The entropy of modes under about 100 cm⁻¹ is damped by Grimme's formula. All the methods share these terms.", "rates": "Transition-state theory from the free reactants over each saddle, with Eckart's tunnelling. That is in series with their meeting, as hard spheres 5 Å across, and with the products' parting, by detailed balance with such a meeting (or for a single product, with its falling apart at kT/h). They're forward rates, in the limit of high pressure, with any complex in a steady state. An error of 10 kJ/mol changes one eightfold at 300 °C. The shared entropies' error can be tenfold too, and isn't in the spread."}, "known_errors": ["Against measurements on small molecules, ωB97M-V missed three of our five marks. Its reaction enthalpies are off by 7 kJ/mol on average (8%) in 27 cases with no transition metal, which passed, and by 20 (24%) in 14 with one, which missed. Its 16 rates of abstraction are off threefold on average, which passed. Its 12 other rates are off twentyfold, and their changes between like cases by 106%, which missed. The worst are its only two of transition metals: Ti(NMe2)4 with NH3 is ten million times too slow, for no known reason, and Fe(CO)4 with H2, which changes spin, 20,000 times too fast. Its 20 activation energies are off by 7 kJ/mol (42%), which missed. In that order CCSD(T), which lacks that Ti case, is off by 6%, 16%, elevenfold, eightfold and 21%. Four more cases have no calculated rate. Nearly all the rates are of silanes and germanes, and none is of Mo, W, Ru, Rh or Ir, nor of an exchange between centres, a silylation, an addition to an oxo or a transfer of O.", "In 47 random cases with a rate, most of them small, a separate search from other random starts gave one over ten times higher in 1 (2%), by 300,000 times, and over ten times lower in 2.", "DFT refines only the potential's lowest saddle for a stage, unless that fails. ", "No site's model was checked against a measurement on a surface. So a small difference between two sites may be chance."], "molecules": {"MoCl5": {"spin": "doublet", "reacting_bonds": ["Mo–Cl 2.28 Å, order 1.13"], "charges_e": ["Mo +0.65"], "dipole_D": 1.23, "symmetry_number": 2}, "Si(OCH3)(OSiH3)3": {"spin": "singlet", "reacting_bonds": ["Si–O 1.62 Å, order 1.24"], "charges_e": ["Si +0.60"], "dipole_D": 1.13, "symmetry_number": 1}, "Mo(CH3O)Cl4": {"spin": "doublet", "reacting_bonds": ["Mo–O 1.76 Å, order 1.16"], "charges_e": ["Mo +0.72"], "dipole_D": 4.65, "symmetry_number": 1}, "SiCl(OSiH3)3": {"spin": "singlet", "reacting_bonds": ["Si–Cl 2.06 Å, order 1.12"], "charges_e": ["Si +0.57"], "dipole_D": 0.12, "symmetry_number": 3}}, "reaction_enthalpy_at_298_K_kJ_mol": {"ωB97M-V": -29.3, "PW6B95-D3(BJ)": -21.1, "PBE0-D3(BJ)": -24.1, "r²SCAN-D4": -22.5, "CCSD(T)": -23.4, "range": "8.2 kJ/mol, 34% of their mean size", "signs": "agree"}, "of_which_zero_point_kJ_mol": -1.5, "reaction_entropy_at_298_K_J_mol_K": 4.2, "ωB97M-V_reaction_free_energy_at_1_bar_kJ_mol": {"100 °C": -30.7, "200 °C": -30.9, "300 °C": -31.2, "400 °C": -31.4}, "paths": [{"whole_spin": "doublet", "tries": 224, "path": "The lowest found. A lower one may exist.", "stages": [{"saddle_between": "the reactants' complex and the products' complex, by descents in DFT", "imaginary_mode_cm-1": "51i", "enthalpy_over_the_free_reactants_at_298_K_kJ_mol": {"ωB97M-V": 24.0, "PW6B95-D3(BJ)": 20.9, "PBE0-D3(BJ)": 27.2, "r²SCAN-D4": 29.8, "range": "8.9 kJ/mol, 35% of their mean size", "signs": "agree"}, "of_which_zero_point_kJ_mol": 6.5, "entropy_at_298_K_J_mol_K": -249.8, "parting": ["Mo–Cl 2.48 Å, order 0.61", "Si–O 1.88 Å, order 0.59"], "forming": ["Mo–O 1.98 Å, order 0.56", "Si–Cl 2.29 Å, order 0.60"], "charge_on_the_first_reactants_atoms_e": 0.06, "spin_on_them": 0.99, "structure_Å": "Mo 0.00 0.00 0.00; Cl 2.14 -0.75 -0.34; Cl 0.81 1.96 0.71; Cl -0.30 -1.24 1.80; Cl -0.94 -1.93 -1.25; Cl -2.13 0.86 0.10; C 0.69 1.49 -2.53; H 0.21 2.43 -2.24; H 1.73 1.44 -2.16; H 0.67 1.36 -3.62; O -0.04 0.39 -1.95; Si -1.30 -0.51 -3.01; O -2.59 -1.46 -3.42; Si -3.79 -2.39 -2.79; H -4.93 -2.35 -3.74; H -3.31 -3.78 -2.63; H -4.22 -1.86 -1.47; O -2.01 0.95 -3.21; Si -3.55 1.30 -3.69; H -3.71 2.77 -3.60; H -3.78 0.86 -5.09; H -4.54 0.64 -2.80; O -0.19 -0.90 -4.13; Si -0.21 -2.12 -5.24; H -1.25 -1.87 -6.26; H 1.13 -2.14 -5.88; H -0.47 -3.42 -4.56"}], "lowest_complexes_found": [{"what": "the reactants' complex", "enthalpy_over_the_free_reactants_at_298_K_kJ_mol": {"ωB97M-V": -66.1, "PW6B95-D3(BJ)": -73.5, "PBE0-D3(BJ)": -61.6, "r²SCAN-D4": -58.1, "range": "15.4 kJ/mol, 24% of their mean size", "signs": "agree"}, "entropy_at_298_K_J_mol_K": -221.7, "parting": ["Mo–Cl 2.32 Å, order 0.99", "Si–O 1.69 Å, order 0.92"], "forming": ["Mo–O 2.27 Å, order 0.23", "Si–Cl 3.34 Å, order 0.06"], "charge_on_the_first_reactants_atoms_e": -0.01, "spin_on_them": 0.98}]}], "rates": {"°C": [100, 200, 300, 400], "log10_rate_constant_cm3_per_molecule_and_s": {"ωB97M-V": [-22.7, -21.7, -20.9, -20.4], "PW6B95-D3(BJ)": [-22.3, -21.3, -20.6, -20.1], "PBE0-D3(BJ)": [-23.2, -22.0, -21.2, -20.6], "r²SCAN-D4": [-23.5, -22.3, -21.5, -20.8], "range": [1.2, 1.0, 0.9, 0.7]}, "ωB97M-V_log10_chance_per_collision": [-13.0, -12.0, -11.3, -10.8], "ωB97M-V_limited_at_300_°C_by": "a saddle", "ωB97M-V_tunnelling_factor_at_the_highest_saddle": [1.0, 1.0, 1.0, 1.0]}, "run_times": ["search over shapes, conformers and spins, with the learned potential OrbMol-v2, 4 runs (6 to 21 atoms): 19 to 102 s each on 4 vCPUs (AMD EPYC, Intel Xeon).", "ωB97X-D3(BJ) relaxations and vibrations, and single points in four functionals, in PySCF, 3 runs (6 to 21 atoms): 846 to 1,621 s each on 16 vCPUs (AMD EPYC).", "ωB97X-D3(BJ) relaxations and vibrations, and single points in four functionals, in PySCF (10 atoms): 2,226 s on 8 vCPUs (AMD EPYC).", "search for a reaction's path, with the learned potential OrbMol-v2, 2 runs (27 atoms): 856 to 1,323 s each on 16 vCPUs (AMD EPYC, Intel Xeon).", "ωB97X-D3(BJ) saddle search and vibrations, and single points in four functionals, in PySCF (27 atoms): 41,279 s on 32 vCPUs (Intel Xeon).", "ωB97X-D3(BJ) relaxation of a complex, its vibrations, and single points in four functionals, in PySCF (27 atoms): 14,668 s on 32 vCPUs (Intel Xeon).", "CCSD(T) in a triple-zeta basis, and MP2 in that and a quadruple-zeta one, in PySCF (6 atoms): 2,445 s on 16 vCPUs (AMD EPYC).", "CCSD(T) in a triple-zeta basis, and MP2 in that and a quadruple-zeta one, in PySCF, 3 runs (10 to 21 atoms): 2,468 to 7,297 s each on 32 vCPUs (AMD EPYC)."]}